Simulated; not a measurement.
{"formula": "Mg2Rh3Ir3B4", "space_group": "Pm", "property": "plasma frequency and Fermi velocity", "method": {"name": "r²SCAN", "program": "The DFT code and BoltzTraP2 26.3.1", "known_error": "In our tests on 28 metals, its plasma frequencies missed the measured ones by 13% in the median and were mostly too high, most of all in the magnets Fe and FeSn, at 1.7 and 2.6 times the measured."}, "notes": ["BoltzTraP2 interpolated the bands from 368 irreducible k-points. The sums over the Fermi surface are at 300 K, without spin–orbit coupling. The plasma frequency is Drude's, unscreened. All electrons are taken to have one mean free path λ, which isn't calculated. Correlations that make electrons heavier are left out."], "values": {"plasma_frequency_eV": 4.06, "rms_fermi_velocity_1e5_m_per_s": 6.66, "resistivity_times_mean_free_path_1e-16_ohm_m2": 20.4, "lowest_plasma_frequency_eV": 3.75, "highest_plasma_frequency_eV": 4.23, "resistivity_times_mean_free_path_along_best_axis_1e-16_ohm_m2": 18.9, "resistivity_times_mean_free_path_along_worst_axis_1e-16_ohm_m2": 23.7}, "structure": {"cell": {"a": 5.442, "b": 2.869, "c": 9.638, "beta": 90}, "sites": [["Mg", "1a", 0, 0, 0], ["Mg", "1a", 0.4779, 0, 0.4865], ["Rh", "1b", 0.1646, 0.5, 0.7654], ["Rh", "1b", 0.2937, 0.5, 0.2574], ["Rh", "1b", 0.7941, 0.5, 0.2219], ["Ir", "1b", 0.4892, 0.5, 0.9893], ["Ir", "1b", 0.6631, 0.5, 0.7126], ["Ir", "1b", 0.9934, 0.5, 0.4907], ["B", "1a", 0.0232, 0, 0.3261], ["B", "1a", 0.4438, 0, 0.8239], ["B", "1a", 0.5245, 0, 0.1541], ["B", "1a", 0.9414, 0, 0.6564]], "relaxed_in": "r²SCAN", "starting_structure": "a guess, made by putting other elements into another crystal's structure, and relaxing or resizing it with learned potentials"}, "ground_state": {"method": "r²SCAN", "program": "dft", "energy_above_hull_meV_per_atom": 0, "magnetic_order": "none"}, "notes_on_the_results": {"notes": ["The plasma frequency is 4.23 eV along b, 4.17 at 3° from a and 3.75 at 3° from the normal to the ab plane, with a root mean square of 4.06. On their own k-mesh, these sums have 0.18 states per eV and atom at the Fermi level.", "The resistivity times λ is 18.9 × 10⁻¹⁶ Ω m² along b, 19.3 at 3° from a and 23.7 at 3° from the normal to the ab plane, with a harmonic mean of 20.4."]}, "run_times": {"this_property": ["r²SCAN single point with band energies, 3 runs (12 atoms, 280 k-points): from 17 s (bands at 144 k-points) to 27 s (bands at 320 k-points) on 16 vCPUs (AMD EPYC), summing to 66 s.", "BoltzTraP2, band interpolation and Boltzmann transport, 2 runs (12 atoms): 7 s (6 bands, 144 irreducible k-points) and 7 s (7 bands, 368 irreducible k-points) on 4 vCPUs (AMD EPYC).", "Together these used 19 vCPU-minutes."]}}